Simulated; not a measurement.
{"series": "Adsorption of compounds of Al on Si(100)-(2×1), with one Cl on each dimer atom, beyond DFT", "what_changes": "the ligands", "about": "These values are gathered from the members' own records, and the series may have further members that aren't given here. A pair of members is compared in the methods that have both. The methods disagree on it if two put it in opposite orders, each by more than any stated margin, and it's otherwise too close to tell if one is within that margin. Signs are counted likewise. A percentage is null where the mean size is within the margin. Agreement between methods doesn't show that they're right.", "quantities": [{"quantity": "adsorption energy, in eV", "methods_and_checks": ["Plane-wave PAW DFT, with one adsorbate in a periodic slab's cell. A learned potential proposed the poses, r²SCAN+rVV10 relaxed the best, and the other functionals took its lowest structure, which they relaxed again on metals and left as it was elsewhere, so another form may be lower in them. Each value is for the lowest structure found in which the adsorbate stays whole, counted from the clean slab and the free adsorbate, and is negative for binding. A member that reacted in every start, or in effect in its lowest structure, is missing. Reactions weren't searched for and no barrier was calculated, so a member with no remark on a lower product may be only metastable too. Members can also differ in their cell, as each one's coverage shows, and unlike surfaces in their slab's thickness and in how fully they're ended. The methods beyond DFT are single points on r²SCAN+rVV10's structures. The RPA takes the whole slab and PBEsol's orbitals, and rSE adds renormalised single excitations. A CCSD(T)-corrected value is RPA+rSE's on the slab, or failing that r²SCAN+rVV10's, plus CCSD(T)'s difference from it on a capped cluster."], "members": [{"member": "AlCl3", "note": "0.8 per nm²; Al bonded to the surface's Cl at 2.56 Å; counted from the monomer, though its vapour can be largely dimers; in r²SCAN+rVV10 its class is unchecked against measurements; in CCSD(T) its class is unchecked against measurements", "CCSD(T)-corrected": -0.46, "RPA+rSE": -0.48, "RPA": -0.35, "r²SCAN+rVV10": -0.48, "rev-vdW-DF2": -0.41, "RPBE-D3": -0.33, "HSE06-D3": -0.57, "ωB97M-V": -0.5}, {"member": "AlMe2Cl", "note": "0.8 per nm²; Al partly bonded to the surface's Cl at 2.84 Å; counted from the monomer, though its vapour can be largely dimers; the search also met a lower product of a reaction, at -1.24 eV in r²SCAN+rVV10; in r²SCAN+rVV10 its class is unchecked against measurements; in CCSD(T) its class is unchecked against measurements", "CCSD(T)-corrected": -0.39, "RPA+rSE": -0.4, "RPA": -0.3, "r²SCAN+rVV10": -0.4, "rev-vdW-DF2": -0.36, "RPBE-D3": -0.31, "HSE06-D3": -0.46, "ωB97M-V": -0.44}, {"member": "AlMe3", "note": "0.8 per nm²; no bond to the surface; counted from the monomer, though its vapour can be largely dimers; the search also met a lower product of a reaction, at -1.43 eV in r²SCAN+rVV10; in r²SCAN+rVV10 its class is unchecked against measurements; in CCSD(T) its class is unchecked against measurements", "CCSD(T)-corrected": -0.36, "RPA+rSE": -0.38, "RPA": -0.28, "r²SCAN+rVV10": -0.38, "rev-vdW-DF2": -0.34, "RPBE-D3": -0.31, "HSE06-D3": -0.43, "ωB97M-V": -0.42}], "agreement": {"margin": 0.05, "all methods": {"on_each_member's_sign": {"agree": 3, "disagree": 0}, "on_each_pair's_order": {"agree": 0, "disagree": 0, "too_close_to_tell": 3}}, "RPA+rSE against CCSD(T)-corrected": {"on_each_member's_sign": {"agree": 3, "disagree": 0}, "on_each_pair's_order": {"agree": 2, "disagree": 0, "too_close_to_tell": 1}, "mean_difference": -0.0167, "mean_absolute_difference_as_percent_of_the_mean_size": 4.1, "mean_absolute_difference_in_changes_between_members_as_percent_of_their_mean_size": 10.0}, "RPA against CCSD(T)-corrected": {"on_each_member's_sign": {"agree": 3, "disagree": 0}, "on_each_pair's_order": {"agree": 1, "disagree": 0, "too_close_to_tell": 2}, "mean_difference": 0.0933, "mean_absolute_difference_as_percent_of_the_mean_size": 23.1, "mean_absolute_difference_in_changes_between_members_as_percent_of_their_mean_size": 30.0}, "r²SCAN+rVV10 against CCSD(T)-corrected": {"on_each_member's_sign": {"agree": 3, "disagree": 0}, "on_each_pair's_order": {"agree": 2, "disagree": 0, "too_close_to_tell": 1}, "mean_difference": -0.0167, "mean_absolute_difference_as_percent_of_the_mean_size": 4.1, "mean_absolute_difference_in_changes_between_members_as_percent_of_their_mean_size": 10.0}, "rev-vdW-DF2 against CCSD(T)-corrected": {"on_each_member's_sign": {"agree": 3, "disagree": 0}, "on_each_pair's_order": {"agree": 1, "disagree": 0, "too_close_to_tell": 2}, "mean_difference": 0.0333, "mean_absolute_difference_as_percent_of_the_mean_size": 8.3, "mean_absolute_difference_in_changes_between_members_as_percent_of_their_mean_size": 30.0}, "RPBE-D3 against CCSD(T)-corrected": {"on_each_member's_sign": {"agree": 3, "disagree": 0}, "on_each_pair's_order": {"agree": 0, "disagree": 0, "too_close_to_tell": 3}, "mean_difference": 0.0867, "mean_absolute_difference_as_percent_of_the_mean_size": 21.5, "mean_absolute_difference_in_changes_between_members_as_percent_of_their_mean_size": 80.0}, "HSE06-D3 against CCSD(T)-corrected": {"on_each_member's_sign": {"agree": 3, "disagree": 0}, "on_each_pair's_order": {"agree": 2, "disagree": 0, "too_close_to_tell": 1}, "mean_difference": -0.0833, "mean_absolute_difference_as_percent_of_the_mean_size": 20.7, "mean_absolute_difference_in_changes_between_members_as_percent_of_their_mean_size": 40.0}, "ωB97M-V against CCSD(T)-corrected": {"on_each_member's_sign": {"agree": 3, "disagree": 0}, "on_each_pair's_order": {"agree": 2, "disagree": 0, "too_close_to_tell": 1}, "mean_difference": -0.05, "mean_absolute_difference_as_percent_of_the_mean_size": 12.4, "mean_absolute_difference_in_changes_between_members_as_percent_of_their_mean_size": 20.0}}}]}